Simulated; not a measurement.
{"series": "Ordered monolayers: R = octadecyl; bare hexagonal La₂O₃(0001); 2.99 molecules per nm²", "what_changes": "the head", "about": "These values are gathered from the members' own records, and the series may have further members that aren't given here. A pair of members is compared in the methods that have both. The methods disagree on it if two put it in opposite orders, each by more than any stated margin, and it's otherwise too close to tell if one is within that margin. Signs are counted likewise. A percentage is null where the mean size is within the margin. Agreement between methods doesn't show that they're right.", "quantities": [{"quantity": "the energy of the equation, per molecule, in eV", "methods_and_checks": ["Plane-wave PAW DFT in VASP 6.6.1, at 0 K with no vibrations. rev-vdW-DF2 relaxed the structures, and r²SCAN+rVV10, optB88-vdW and BEEF-vdW are single points on those. These calculations missed our marks against measured monolayers, as their changes of work function are off by 69 to 87%, mostly too negative, and their energies are unchecked. A second, harder search of 55 random layers found a packing over 0.1 eV lower for 3 of them, by up to 0.3 eV (16%). It moved their changes of work function, which depend strongly on the packing, by about 0.14 eV (12%) on average, and by up to 1.6 eV."], "members": [{"member": "R–COOH → RCOO* + H*", "note": "One of the face's O has moved by 1.1 Å under the layer, and the values include that change of the face.", "rev-vdW-DF2": -3.25, "r²SCAN+rVV10": -3.52, "optB88-vdW": -3.99, "BEEF-vdW": -2.71}, {"member": "R–NH₂ → RNH₂*", "rev-vdW-DF2": -2.13, "r²SCAN+rVV10": -2.2, "optB88-vdW": -2.8, "BEEF-vdW": -1.69}, {"member": "R–OH → RO* + H*", "note": "One of the face's O has moved by 2.1 Å under the layer, and the values include that change of the face.", "rev-vdW-DF2": -2.56, "r²SCAN+rVV10": -2.77, "optB88-vdW": -3.22, "BEEF-vdW": -1.97}, {"member": "R–PO(OH)₂ → RPO₃H* + H*", "note": "Protons moved as it relaxed. In each cell the molecules have given 4 to the face, where by the equation they give 2. The values are of the relaxed structure. One of the face's La has moved by 1.2 Å under the layer, and the values include that change of the face.", "rev-vdW-DF2": -4.96, "r²SCAN+rVV10": -5.37, "optB88-vdW": -5.7, "BEEF-vdW": -4.23}, {"member": "R–SH → RS* + H*", "note": "One of the face's O has moved by 1.2 Å under the layer, and the values include that change of the face.", "rev-vdW-DF2": -2.51, "r²SCAN+rVV10": -2.76, "optB88-vdW": -3.15, "BEEF-vdW": -1.96}, {"member": "R–SO₃H → RSO₃* + H*", "note": "One of the face's O has moved by 1.1 Å under the layer, and the values include that change of the face.", "rev-vdW-DF2": -4.0, "r²SCAN+rVV10": -4.34, "optB88-vdW": -4.77, "BEEF-vdW": -3.42}], "agreement": {"margin": 0.1, "all methods": {"on_each_member's_sign": {"agree": 6, "disagree": 0}, "on_each_pair's_order": {"agree": 14, "disagree": 0, "too_close_to_tell": 1}}, "r²SCAN+rVV10 against rev-vdW-DF2": {"on_each_member's_sign": {"agree": 6, "disagree": 0}, "on_each_pair's_order": {"agree": 14, "disagree": 0, "too_close_to_tell": 1}, "mean_difference": -0.258, "mean_absolute_difference_as_percent_of_the_mean_size": 8.0, "mean_absolute_difference_in_changes_between_members_as_percent_of_their_mean_size": 10.9}, "optB88-vdW against rev-vdW-DF2": {"on_each_member's_sign": {"agree": 6, "disagree": 0}, "on_each_pair's_order": {"agree": 14, "disagree": 0, "too_close_to_tell": 1}, "mean_difference": -0.703, "mean_absolute_difference_as_percent_of_the_mean_size": 21.7, "mean_absolute_difference_in_changes_between_members_as_percent_of_their_mean_size": 5.0}, "BEEF-vdW against rev-vdW-DF2": {"on_each_member's_sign": {"agree": 6, "disagree": 0}, "on_each_pair's_order": {"agree": 14, "disagree": 0, "too_close_to_tell": 1}, "mean_difference": 0.572, "mean_absolute_difference_as_percent_of_the_mean_size": 17.7, "mean_absolute_difference_in_changes_between_members_as_percent_of_their_mean_size": 8.4}}}, {"quantity": "the change of work function, in eV", "methods_and_checks": ["Plane-wave PAW DFT in VASP 6.6.1, at 0 K with no vibrations. rev-vdW-DF2 relaxed the structures, and r²SCAN+rVV10, optB88-vdW and BEEF-vdW are single points on those. These calculations missed our marks against measured monolayers, as their changes of work function are off by 69 to 87%, mostly too negative, and their energies are unchecked. A second, harder search of 55 random layers found a packing over 0.1 eV lower for 3 of them, by up to 0.3 eV (16%). It moved their changes of work function, which depend strongly on the packing, by about 0.14 eV (12%) on average, and by up to 1.6 eV."], "members": [{"member": "R–COOH → RCOO* + H*", "note": "One of the face's O has moved by 1.1 Å under the layer, and the values include that change of the face.", "rev-vdW-DF2": -0.88, "r²SCAN+rVV10": -0.84, "optB88-vdW": -0.87, "BEEF-vdW": -0.79}, {"member": "R–NH₂ → RNH₂*", "rev-vdW-DF2": -1.17, "r²SCAN+rVV10": -1.15, "optB88-vdW": -1.17, "BEEF-vdW": -1.17}, {"member": "R–OH → RO* + H*", "note": "One of the face's O has moved by 2.1 Å under the layer, and the values include that change of the face.", "rev-vdW-DF2": -0.93, "r²SCAN+rVV10": -0.87, "optB88-vdW": -0.93, "BEEF-vdW": -0.86}, {"member": "R–PO(OH)₂ → RPO₃H* + H*", "note": "Protons moved as it relaxed. In each cell the molecules have given 4 to the face, where by the equation they give 2. The values are of the relaxed structure. One of the face's La has moved by 1.2 Å under the layer, and the values include that change of the face.", "rev-vdW-DF2": -0.53, "r²SCAN+rVV10": -0.44, "optB88-vdW": -0.52, "BEEF-vdW": -0.4}, {"member": "R–SH → RS* + H*", "note": "One of the face's O has moved by 1.2 Å under the layer, and the values include that change of the face.", "rev-vdW-DF2": -0.28, "r²SCAN+rVV10": -0.22, "optB88-vdW": -0.26, "BEEF-vdW": -0.17}, {"member": "R–SO₃H → RSO₃* + H*", "note": "One of the face's O has moved by 1.1 Å under the layer, and the values include that change of the face.", "rev-vdW-DF2": -0.88, "r²SCAN+rVV10": -0.82, "optB88-vdW": -0.88, "BEEF-vdW": -0.78}], "agreement": {"margin": 0.3, "all methods": {"on_each_member's_sign": {"agree": 5, "disagree": 0, "too_close_to_tell": 1}, "on_each_pair's_order": {"agree": 8, "disagree": 0, "too_close_to_tell": 7}}, "r²SCAN+rVV10 against rev-vdW-DF2": {"on_each_member's_sign": {"agree": 5, "disagree": 0, "too_close_to_tell": 1}, "on_each_pair's_order": {"agree": 8, "disagree": 0, "too_close_to_tell": 7}, "mean_difference": 0.055, "mean_absolute_difference_as_percent_of_the_mean_size": 7.1, "mean_absolute_difference_in_changes_between_members_as_percent_of_their_mean_size": 7.3}, "optB88-vdW against rev-vdW-DF2": {"on_each_member's_sign": {"agree": 5, "disagree": 0, "too_close_to_tell": 1}, "on_each_pair's_order": {"agree": 8, "disagree": 0, "too_close_to_tell": 7}, "mean_difference": 0.00667, "mean_absolute_difference_as_percent_of_the_mean_size": 0.9, "mean_absolute_difference_in_changes_between_members_as_percent_of_their_mean_size": 2.5}, "BEEF-vdW against rev-vdW-DF2": {"on_each_member's_sign": {"agree": 5, "disagree": 0, "too_close_to_tell": 1}, "on_each_pair's_order": {"agree": 8, "disagree": 0, "too_close_to_tell": 7}, "mean_difference": 0.0833, "mean_absolute_difference_as_percent_of_the_mean_size": 10.7, "mean_absolute_difference_in_changes_between_members_as_percent_of_their_mean_size": 13.8}}}]}